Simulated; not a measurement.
{"series": "Ordered monolayers: R–NH₂ → RNH₂*; bare WC(0001), ending in W; 4.55 molecules per nm²", "what_changes": "the tail", "about": "These values are gathered from the members' own records, and the series may have further members that aren't given here. A pair of members is compared in the methods that have both. The methods disagree on it if two put it in opposite orders, each by more than any stated margin, and it's otherwise too close to tell if one is within that margin. Signs are counted likewise. A percentage is null where the mean size is within the margin. Agreement between methods doesn't show that they're right.", "quantities": [{"quantity": "the energy of the equation, per molecule, in eV", "methods_and_checks": ["Plane-wave PAW DFT in VASP 6.6.1, at 0 K with no vibrations. rev-vdW-DF2 relaxed the structures, and r²SCAN+rVV10, optB88-vdW and BEEF-vdW are single points on those. These calculations missed our marks against measured monolayers, as their changes of work function are off by 69 to 87%, mostly too negative, and their energies are unchecked. A second, harder search of 55 random layers found a packing over 0.1 eV lower for 3 of them, by up to 0.3 eV (16%). It moved their changes of work function, which depend strongly on the packing, by about 0.14 eV (12%) on average, and by up to 1.6 eV."], "members": [{"member": "R = butyl", "rev-vdW-DF2": -1.4, "r²SCAN+rVV10": -1.43, "optB88-vdW": -1.5, "BEEF-vdW": -1.05}, {"member": "R = phenyl", "note": "Not every molecule has a bond to the face, going by distances. A ring has leant over, and binds the metal through its own carbons, so its values are unlike an upright layer's, which in BEEF-vdW is often the lower.", "rev-vdW-DF2": -1.83, "r²SCAN+rVV10": -1.94, "optB88-vdW": -1.78, "BEEF-vdW": -1.15}, {"member": "R = octyl", "rev-vdW-DF2": -1.73, "r²SCAN+rVV10": -1.77, "optB88-vdW": -1.98, "BEEF-vdW": -1.31}, {"member": "R = dodecyl", "rev-vdW-DF2": -2.07, "r²SCAN+rVV10": -2.13, "optB88-vdW": -2.46, "BEEF-vdW": -1.54}, {"member": "R = octadecyl", "rev-vdW-DF2": -2.58, "r²SCAN+rVV10": -2.66, "optB88-vdW": -3.18, "BEEF-vdW": -1.84}], "agreement": {"margin": 0.1, "all methods": {"on_each_member's_sign": {"agree": 5, "disagree": 0}, "on_each_pair's_order": {"agree": 8, "disagree": 1, "too_close_to_tell": 1}}, "r²SCAN+rVV10 against rev-vdW-DF2": {"on_each_member's_sign": {"agree": 5, "disagree": 0}, "on_each_pair's_order": {"agree": 9, "disagree": 0, "too_close_to_tell": 1}, "mean_difference": -0.064, "mean_absolute_difference_as_percent_of_the_mean_size": 3.3, "mean_absolute_difference_in_changes_between_members_as_percent_of_their_mean_size": 7.4}, "optB88-vdW against rev-vdW-DF2": {"on_each_member's_sign": {"agree": 5, "disagree": 0}, "on_each_pair's_order": {"agree": 9, "disagree": 0, "too_close_to_tell": 1}, "mean_difference": -0.258, "mean_absolute_difference_as_percent_of_the_mean_size": 14.5, "mean_absolute_difference_in_changes_between_members_as_percent_of_their_mean_size": 58.9}, "BEEF-vdW against rev-vdW-DF2": {"on_each_member's_sign": {"agree": 5, "disagree": 0}, "on_each_pair's_order": {"agree": 8, "disagree": 0, "too_close_to_tell": 2}, "mean_difference": 0.544, "mean_absolute_difference_as_percent_of_the_mean_size": 28.3, "mean_absolute_difference_in_changes_between_members_as_percent_of_their_mean_size": 38.5}}}, {"quantity": "the change of work function, in eV", "methods_and_checks": ["Plane-wave PAW DFT in VASP 6.6.1, at 0 K with no vibrations. rev-vdW-DF2 relaxed the structures, and r²SCAN+rVV10, optB88-vdW and BEEF-vdW are single points on those. These calculations missed our marks against measured monolayers, as their changes of work function are off by 69 to 87%, mostly too negative, and their energies are unchecked. A second, harder search of 55 random layers found a packing over 0.1 eV lower for 3 of them, by up to 0.3 eV (16%). It moved their changes of work function, which depend strongly on the packing, by about 0.14 eV (12%) on average, and by up to 1.6 eV."], "members": [{"member": "R = butyl", "rev-vdW-DF2": -2.76, "r²SCAN+rVV10": -2.93, "optB88-vdW": -2.78, "BEEF-vdW": -2.71}, {"member": "R = phenyl", "note": "Not every molecule has a bond to the face, going by distances. A ring has leant over, and binds the metal through its own carbons, so its values are unlike an upright layer's, which in BEEF-vdW is often the lower.", "rev-vdW-DF2": -2.38, "r²SCAN+rVV10": -2.67, "optB88-vdW": -2.34, "BEEF-vdW": -2.31}, {"member": "R = octyl", "rev-vdW-DF2": -2.79, "r²SCAN+rVV10": -2.95, "optB88-vdW": -2.8, "BEEF-vdW": -2.75}, {"member": "R = dodecyl", "rev-vdW-DF2": -2.8, "r²SCAN+rVV10": -2.97, "optB88-vdW": -2.8, "BEEF-vdW": -2.76}, {"member": "R = octadecyl", "rev-vdW-DF2": -2.82, "r²SCAN+rVV10": -2.98, "optB88-vdW": -2.82, "BEEF-vdW": -2.78}], "agreement": {"margin": 0.3, "all methods": {"on_each_member's_sign": {"agree": 5, "disagree": 0}, "on_each_pair's_order": {"agree": 1, "disagree": 0, "too_close_to_tell": 9}}, "r²SCAN+rVV10 against rev-vdW-DF2": {"on_each_member's_sign": {"agree": 5, "disagree": 0}, "on_each_pair's_order": {"agree": 1, "disagree": 0, "too_close_to_tell": 9}, "mean_difference": -0.19, "mean_absolute_difference_as_percent_of_the_mean_size": 7.0, "mean_absolute_difference_in_changes_between_members_as_percent_of_their_mean_size": null}, "optB88-vdW against rev-vdW-DF2": {"on_each_member's_sign": {"agree": 5, "disagree": 0}, "on_each_pair's_order": {"agree": 4, "disagree": 0, "too_close_to_tell": 6}, "mean_difference": 0.002, "mean_absolute_difference_as_percent_of_the_mean_size": 0.5, "mean_absolute_difference_in_changes_between_members_as_percent_of_their_mean_size": null}, "BEEF-vdW against rev-vdW-DF2": {"on_each_member's_sign": {"agree": 5, "disagree": 0}, "on_each_pair's_order": {"agree": 4, "disagree": 0, "too_close_to_tell": 6}, "mean_difference": 0.048, "mean_absolute_difference_as_percent_of_the_mean_size": 1.8, "mean_absolute_difference_in_changes_between_members_as_percent_of_their_mean_size": null}}}]}